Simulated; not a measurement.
{"reaction": "ZrCl2I2 + HI → ZrClI3 + HCl", "what": "Protolysis in the gas: the I of HI takes the place of Cl on Zr, and that leaves with its H.", "about": "One reaction of two uncharged molecules in the gas. The first is a precursor for atomic layer or chemical vapour deposition, a fragment of one or the product of its earlier exchanges, and the other a co-reactant, etchant, by-product or radical that it may meet. Such reactions run where doses overlap, and are only analogues of those on a surface. The reaction was listed by rule, so the same pair may react faster in another way, and its molecules may never have been made. Each is taken as a monomer, though some, such as BH3 and many of Al's, dimerise. Formulas show which atoms are joined, and no multiple bonds.", "method": {"program": "PySCF 2.15.1, in Gaussian basis sets with density fitting. Elements beyond Kr have scalar-relativistic core potentials, and lighter ones no relativity.", "search": "The learned potential OrbMol-v2 searched each molecule's shapes, conformers and spins. It sought the path from random guesses with the bonds half made, and by drawing the free molecules together, and followed each saddle down on both sides. Isomers of one complex are taken to interconvert freely.", "structures": "The lowest few forms of each molecule and the lowest path's saddles were relaxed in ωB97X-D3(BJ), in def2-TZVP with def2-SVP on C and H. So were that path's intermediates, and the reactants' complex and the deepest one where the potential binds them by over 34 kJ/mol, in one whole spin. That functional also gave the harmonic vibrations (by finite differences), the dipoles, the Mayer bond orders and the Hirshfeld charges, whose free atoms are spherical, spin-restricted Hartree–Fock ones.", "energies": "Single points on those structures in def2-TZVPD, with no counterpoise correction. ωB97M-V is the main method, and each molecule has the spin that is lowest in it. Open shells are unrestricted, and so is a singlet saddle, pair's complex or molecule with a partly filled d shell, where ωB97X-D3(BJ) finds that lower. Those states were tested for stability only in that functional, from which the others start. The d⁰ molecules of Cr, Ru and Os were tested too, unless a doubt says otherwise, but are taken as open shells only where all four functionals prefer that by 8 kJ/mol or more, since exact exchange favours it. Other singlet molecules are restricted and untested. r²SCAN has no exact exchange, and usually puts barriers too low. Spin–orbit coupling is left out, but for the levels of free O, OH and halogen atoms, which are from separate first-order PBE0 runs in our DFT code.", "CCSD(T)": "On restricted Hartree–Fock orbitals with a frozen core, in def2-TZVPP, plus MP2's change on going to def2-QZVPP. It isn't extrapolated to a complete basis. Transition metals' outer s and p shells, and the d shells of Ga to Br and In to I, are correlated in these valence bases with no counterpoise correction, which overbinds their saddles and complexes (by up to 26 kJ/mol, or 39%, in a few tests in MP2).", "thermal_terms": "Ideal gases at 1 bar, of rigid rotors with unscaled harmonic vibrations, each in one conformer. The entropy of modes under about 100 cm⁻¹ is damped by Grimme's formula. All the methods share these terms.", "rates": "Transition-state theory from the free reactants over each saddle, with Eckart's tunnelling. That is in series with their meeting, as hard spheres 5 Å across, and with the products' parting, by detailed balance with such a meeting (or for a single product, with its falling apart at kT/h). They're forward rates, in the limit of high pressure, with any complex in a steady state. An error of 10 kJ/mol changes one eightfold at 300 °C. The shared entropies' error can be tenfold too, and isn't in the spread."}, "known_errors": ["Against measurements on small molecules, ωB97M-V missed three of our five marks. Its reaction enthalpies are off by 7 kJ/mol on average (8%) in 27 cases with no transition metal, which passed, and by 20 (24%) in 14 with one, which missed. Its 16 rates of abstraction are off threefold on average, which passed. Its 12 other rates are off twentyfold, and their changes between like cases by 106%, which missed. The worst are its only two of transition metals: Ti(NMe2)4 with NH3 is ten million times too slow, for no known reason, and Fe(CO)4 with H2, which changes spin, 20,000 times too fast. Its 20 activation energies are off by 7 kJ/mol (42%), which missed. In that order CCSD(T), which lacks that Ti case, is off by 6%, 16%, elevenfold, eightfold and 21%. Four more cases have no calculated rate. Nearly all the rates are of silanes and germanes, and none is of Mo, W, Ru, Rh or Ir, nor of an exchange between centres, a silylation, an addition to an oxo or a transfer of O.", "In 47 random cases with a rate, most of them small, a separate search from other random starts gave one over ten times higher in 1 (2%), by 300,000 times, and over ten times lower in 2.", "DFT refines only the potential's lowest saddle for a stage, unless that fails. "], "molecules": {"ZrCl2I2": {"spin": "singlet", "reacting_bonds": ["Zr–Cl 2.31 Å, order 1.14"], "charges_e": ["Zr +0.48"], "dipole_D": 0.53, "symmetry_number": 2}, "HI": {"spin": "singlet", "reacting_bonds": ["H–I 1.61 Å, order 0.99"], "dipole_D": 0.51, "symmetry_number": 1}, "ZrClI3": {"spin": "singlet", "reacting_bonds": ["Zr–I 2.64 Å, order 1.22"], "charges_e": ["Zr +0.41"], "dipole_D": 0.46, "symmetry_number": 3}, "HCl": {"spin": "singlet", "reacting_bonds": ["H–Cl 1.28 Å, order 0.99"], "dipole_D": 1.26, "symmetry_number": 1}}, "reaction_enthalpy_at_298_K_kJ_mol": {"ωB97M-V": 16.2, "PW6B95-D3(BJ)": 9.9, "PBE0-D3(BJ)": 9.5, "r²SCAN-D4": 14.7, "CCSD(T)": 6.8, "range": "9.4 kJ/mol, 82% of their mean size", "signs": "agree"}, "of_which_zero_point_kJ_mol": 2.2, "reaction_entropy_at_298_K_J_mol_K": -9.6, "ωB97M-V_reaction_free_energy_at_1_bar_kJ_mol": {"100 °C": 19.9, "200 °C": 21.2, "300 °C": 22.5, "400 °C": 23.9}, "paths": [{"whole_spin": "singlet", "tries": 192, "path": "The lowest found. A lower one may exist.", "stages": [{"saddle_between": "the reactants' complex and the products' complex, by descents in DFT", "imaginary_mode_cm-1": "475i", "enthalpy_over_the_free_reactants_at_298_K_kJ_mol": {"ωB97M-V": 41.3, "PW6B95-D3(BJ)": 28.8, "PBE0-D3(BJ)": 20.3, "r²SCAN-D4": 22.7, "CCSD(T)": 31.5, "range": "21.0 kJ/mol, 73% of their mean size", "signs": "agree"}, "of_which_zero_point_kJ_mol": -3.0, "entropy_at_298_K_J_mol_K": -148.3, "parting": ["Zr–Cl 2.53 Å, order 0.67", "H–I 1.84 Å, order 0.52"], "forming": ["Zr–I 2.94 Å, order 0.62", "H–Cl 1.60 Å, order 0.39"], "charge_on_the_first_reactants_atoms_e": -0.05, "structure_Å": "Zr 0.00 0.00 0.00; Cl 2.51 -0.01 -0.36; Cl 0.27 -2.15 0.82; I -1.12 1.16 2.09; I -1.83 -0.46 -1.85; I 0.64 2.60 -1.22; H 2.00 1.41 -0.89"}]}], "rates": {"°C": [100, 200, 300, 400], "log10_rate_constant_cm3_per_molecule_and_s": {"ωB97M-V": [-19.9, -18.5, -17.6, -16.9], "PW6B95-D3(BJ)": [-18.2, -17.2, -16.5, -16.0], "PBE0-D3(BJ)": [-17.0, -16.2, -15.7, -15.3], "r²SCAN-D4": [-17.3, -16.5, -15.9, -15.5], "CCSD(T)": [-18.5, -17.5, -16.7, -16.2], "range": [2.9, 2.3, 1.9, 1.6]}, "ωB97M-V_log10_chance_per_collision": [-10.3, -8.9, -8.1, -7.4], "ωB97M-V_limited_at_300_°C_by": "a saddle", "ωB97M-V_tunnelling_factor_at_the_highest_saddle": [1.2, 1.1, 1.1, 1.1]}, "run_times": ["search over shapes, conformers and spins, with the learned potential OrbMol-v2, 4 runs (2 to 5 atoms): 7 to 17 s each on 4 vCPUs (AMD EPYC, Intel Xeon).", "ωB97X-D3(BJ) relaxations and vibrations, and single points in four functionals, in PySCF, 2 runs (5 atoms): 276 to 331 s each on 8 vCPUs (AMD EPYC, Intel Xeon).", "ωB97X-D3(BJ) relaxations and vibrations, and single points in four functionals, in PySCF, 2 runs (2 atoms): 8 to 11 s each on 4 vCPUs (AMD EPYC).", "search for a reaction's path, with the learned potential OrbMol-v2, 2 runs (7 atoms): 80 to 106 s each on 16 vCPUs (Intel Xeon).", "ωB97X-D3(BJ) saddle search and vibrations, and single points in four functionals, in PySCF (7 atoms): 2,525 s on 8 vCPUs (Intel Xeon).", "CCSD(T) in a triple-zeta basis, and MP2 in that and a quadruple-zeta one, in PySCF, 3 runs (5 to 7 atoms): 544 to 2,966 s each on 16 vCPUs (AMD EPYC).", "CCSD(T) in a triple-zeta basis, and MP2 in that and a quadruple-zeta one, in PySCF, 2 runs (2 atoms): 4 to 5 s each on 4 vCPUs (AMD EPYC)."]}